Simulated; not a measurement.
{"series": "Diffusion of Ni along grain boundaries of Cu (fcc)", "what_changes": "the boundary", "about": "These values are gathered from the members' own records, and the series may have further members that aren't given here. A pair of members is compared in the methods that have both. The methods disagree on it if two put it in opposite orders, each by more than any stated margin, and it's otherwise too close to tell if one is within that margin. Signs are counted likewise. A percentage is null where the mean size is within the margin. Agreement between methods doesn't show that they're right.", "quantities": [{"quantity": "activation energy in the easiest direction, in eV", "methods_and_checks": ["r²SCAN forms and saddles in the DFT code, from a learned potential's search, with the other methods as single points on those structures, scaled to their own lattices. They're at 0 K, with one defect in a small periodic cell. Each activation energy counts from the lowest state in its own cell, so a boundary that binds the mover can have a higher one than the crystal and still carry more. H, B, C, N and O were made to travel only as interstitials. This sort missed its lab check, of activation energies in metals. Differences between guests in one metal were off by 0.41 eV, or 148% of their measured size. Differences between metals' self-diffusion were off by 0.50 eV, or 54% of their measured size. Most guests' measurements are of the triple product, which includes segregation, and were compared with the route's top over the guest in the perfect crystal. The median of three of our higher-energy boundaries stood for a polycrystal. Each was taken in its easiest direction, though a real polycrystal needs the harder ones too."], "members": [{"member": "Σ3 (111)[1-10] symmetric tilt boundary", "r²SCAN": 2.24, "PBEsol": 2.35, "RPBE": 1.93}, {"member": "Σ11 (113)[1-10] symmetric tilt boundary", "r²SCAN": 1.52, "PBEsol": 1.61, "RPBE": 1.32}, {"member": "Σ3 (112)[1-10] symmetric tilt boundary", "r²SCAN": 1.4, "PBEsol": 1.49, "RPBE": 1.21}, {"member": "Σ9 (114)[1-10] symmetric tilt boundary", "r²SCAN": 1.5, "PBEsol": 1.59, "RPBE": 1.29}, {"member": "Σ9 (111)/(-1-15)[1-10] asymmetric tilt boundary", "note": "For Ni in place of Cu, with one Cu vacancy, at the boundary: the host can rebuild around it into a structure that is 1.47 eV lower in r²SCAN, at the relaxations' settings. That was set aside, so its forms here are only metastable, and a route through rebuilt ones might have a lower top. For Ni as an interstitial, or on a site beside an interstitial Cu atom, at the boundary: the host can rebuild around it into a structure that is 1.50 eV lower in r²SCAN, at the relaxations' settings. That was set aside, so its forms here are only metastable, and a route through rebuilt ones might have a lower top. ", "r²SCAN": 1.38, "PBEsol": 1.49, "RPBE": 1.2}, {"member": "Σ27 (115)[1-10] symmetric tilt boundary", "note": "For Ni as an interstitial, or on a site beside an interstitial Cu atom, at the boundary: in this narrow cell it can travel through its periodic image, by a closed row of displaced atoms or by leaving a part of itself behind, which is no lone defect's route. Such forms, and the hops whose proposed paths do so, were set aside. ", "r²SCAN": 1.45, "PBEsol": 1.56, "RPBE": 1.27}, {"member": "Σ11 (332)[1-10] symmetric tilt boundary", "r²SCAN": 1.28, "PBEsol": 1.32, "RPBE": 1.12}, {"member": "Σ5 (001) twist boundary", "r²SCAN": 1.0, "PBEsol": 1.04, "RPBE": 0.86}, {"member": "Σ13 (320)[001] symmetric tilt boundary", "note": "For Ni as an interstitial, or on a site beside an interstitial Cu atom, at the boundary: in this narrow cell it can travel through its periodic image, by a closed row of displaced atoms or by leaving a part of itself behind, which is no lone defect's route. Such forms, and the hops whose proposed paths do so, were set aside. ", "r²SCAN": 0.86, "PBEsol": 0.86, "RPBE": 0.71}, {"member": "Σ9 (221)[1-10] symmetric tilt boundary", "r²SCAN": 1.16, "PBEsol": 1.16, "RPBE": 0.99}, {"member": "Σ19 (331)[1-10] symmetric tilt boundary", "note": "For Ni as an interstitial, or on a site beside an interstitial Cu atom, at the boundary: in this narrow cell it can travel through its periodic image, by a closed row of displaced atoms or by leaving a part of itself behind, which is no lone defect's route. Such forms, and the hops whose proposed paths do so, were set aside. ", "r²SCAN": 1.34, "PBEsol": 1.37, "RPBE": 1.16}, {"member": "Σ13 (431)[-111] symmetric tilt boundary", "r²SCAN": 1.33, "PBEsol": 1.44, "RPBE": 1.16}, {"member": "Σ7 (321)[-111] symmetric tilt boundary", "r²SCAN": 1.2, "PBEsol": 1.26, "RPBE": 1.05}, {"member": "Σ5 (310)[001] symmetric tilt boundary", "r²SCAN": 0.77, "PBEsol": 0.76, "RPBE": 0.67}, {"member": "Σ17 (410)[001] symmetric tilt boundary", "r²SCAN": 0.55, "PBEsol": 0.56, "RPBE": 0.49}, {"member": "Σ5 (210)[001] symmetric tilt boundary", "note": "For Ni in place of Cu, with one Cu vacancy, at the boundary: its highest hop along [001] moves 6 atoms at once, by 7.0 Å in all, in a cell only 8.8 Å wide, so its barrier may depend on that width.", "r²SCAN": 0.95, "PBEsol": 0.93, "RPBE": 0.78}], "agreement": {"margin": 0.05, "all methods": {"on_each_member's_sign": {"agree": 16, "disagree": 0}, "on_each_pair's_order": {"agree": 105, "disagree": 0, "too_close_to_tell": 15}}, "PBEsol against r²SCAN": {"on_each_member's_sign": {"agree": 16, "disagree": 0}, "on_each_pair's_order": {"agree": 107, "disagree": 0, "too_close_to_tell": 13}, "mean_difference": 0.0538, "mean_absolute_difference_as_percent_of_the_mean_size": 4.6, "mean_absolute_difference_in_changes_between_members_as_percent_of_their_mean_size": 13.2}, "RPBE against r²SCAN": {"on_each_member's_sign": {"agree": 16, "disagree": 0}, "on_each_pair's_order": {"agree": 105, "disagree": 0, "too_close_to_tell": 15}, "mean_difference": -0.17, "mean_absolute_difference_as_percent_of_the_mean_size": 13.6, "mean_absolute_difference_in_changes_between_members_as_percent_of_their_mean_size": 12.8}}}, {"quantity": "segregation energy of the lowest state, in eV (negative where it's bound)", "methods_and_checks": ["r²SCAN forms and saddles in the DFT code, from a learned potential's search, with the other methods as single points on those structures, scaled to their own lattices. They're at 0 K, with one defect in a small periodic cell. Each activation energy counts from the lowest state in its own cell, so a boundary that binds the mover can have a higher one than the crystal and still carry more. H, B, C, N and O were made to travel only as interstitials. This sort missed its lab check, of activation energies in metals. Differences between guests in one metal were off by 0.41 eV, or 148% of their measured size. Differences between metals' self-diffusion were off by 0.50 eV, or 54% of their measured size. Most guests' measurements are of the triple product, which includes segregation, and were compared with the route's top over the guest in the perfect crystal. The median of three of our higher-energy boundaries stood for a polycrystal. Each was taken in its easiest direction, though a real polycrystal needs the harder ones too."], "members": [{"member": "Σ3 (111)[1-10] symmetric tilt boundary", "r²SCAN": 0.0, "PBEsol": 0.0, "RPBE": 0.0}, {"member": "Σ11 (113)[1-10] symmetric tilt boundary", "r²SCAN": 0.02, "PBEsol": 0.02, "RPBE": 0.02}, {"member": "Σ3 (112)[1-10] symmetric tilt boundary", "r²SCAN": -0.02, "PBEsol": -0.01, "RPBE": -0.02}, {"member": "Σ9 (114)[1-10] symmetric tilt boundary", "r²SCAN": -0.02, "PBEsol": -0.02, "RPBE": -0.02}, {"member": "Σ9 (111)/(-1-15)[1-10] asymmetric tilt boundary", "note": "For Ni in place of Cu, with one Cu vacancy, at the boundary: the host can rebuild around it into a structure that is 1.47 eV lower in r²SCAN, at the relaxations' settings. That was set aside, so its forms here are only metastable, and a route through rebuilt ones might have a lower top. For Ni as an interstitial, or on a site beside an interstitial Cu atom, at the boundary: the host can rebuild around it into a structure that is 1.50 eV lower in r²SCAN, at the relaxations' settings. That was set aside, so its forms here are only metastable, and a route through rebuilt ones might have a lower top. ", "r²SCAN": -0.01, "PBEsol": -0.01, "RPBE": -0.01}, {"member": "Σ27 (115)[1-10] symmetric tilt boundary", "note": "For Ni as an interstitial, or on a site beside an interstitial Cu atom, at the boundary: in this narrow cell it can travel through its periodic image, by a closed row of displaced atoms or by leaving a part of itself behind, which is no lone defect's route. Such forms, and the hops whose proposed paths do so, were set aside. ", "r²SCAN": -0.02, "PBEsol": -0.02, "RPBE": -0.03}, {"member": "Σ11 (332)[1-10] symmetric tilt boundary", "r²SCAN": 0.0, "PBEsol": 0.0, "RPBE": 0.0}, {"member": "Σ5 (001) twist boundary", "r²SCAN": 0.01, "PBEsol": 0.02, "RPBE": 0.01}, {"member": "Σ13 (320)[001] symmetric tilt boundary", "note": "For Ni as an interstitial, or on a site beside an interstitial Cu atom, at the boundary: in this narrow cell it can travel through its periodic image, by a closed row of displaced atoms or by leaving a part of itself behind, which is no lone defect's route. Such forms, and the hops whose proposed paths do so, were set aside. ", "r²SCAN": 0.0, "PBEsol": 0.0, "RPBE": 0.0}, {"member": "Σ9 (221)[1-10] symmetric tilt boundary", "r²SCAN": 0.0, "PBEsol": 0.0, "RPBE": 0.0}, {"member": "Σ19 (331)[1-10] symmetric tilt boundary", "note": "For Ni as an interstitial, or on a site beside an interstitial Cu atom, at the boundary: in this narrow cell it can travel through its periodic image, by a closed row of displaced atoms or by leaving a part of itself behind, which is no lone defect's route. Such forms, and the hops whose proposed paths do so, were set aside. ", "r²SCAN": -0.04, "PBEsol": -0.04, "RPBE": -0.04}, {"member": "Σ13 (431)[-111] symmetric tilt boundary", "r²SCAN": 0.02, "PBEsol": 0.02, "RPBE": 0.02}, {"member": "Σ7 (321)[-111] symmetric tilt boundary", "r²SCAN": 0.0, "PBEsol": 0.0, "RPBE": 0.0}, {"member": "Σ5 (310)[001] symmetric tilt boundary", "r²SCAN": 0.0, "PBEsol": 0.0, "RPBE": 0.0}, {"member": "Σ17 (410)[001] symmetric tilt boundary", "r²SCAN": 0.0, "PBEsol": 0.0, "RPBE": 0.0}, {"member": "Σ5 (210)[001] symmetric tilt boundary", "note": "For Ni in place of Cu, with one Cu vacancy, at the boundary: its highest hop along [001] moves 6 atoms at once, by 7.0 Å in all, in a cell only 8.8 Å wide, so its barrier may depend on that width.", "r²SCAN": 0.0, "PBEsol": 0.01, "RPBE": 0.0}], "agreement": {"margin": 0.05, "all methods": {"on_each_member's_sign": {"agree": 0, "disagree": 0, "too_close_to_tell": 16}, "on_each_pair's_order": {"agree": 2, "disagree": 0, "too_close_to_tell": 118}}, "PBEsol against r²SCAN": {"on_each_member's_sign": {"agree": 0, "disagree": 0, "too_close_to_tell": 16}, "on_each_pair's_order": {"agree": 2, "disagree": 0, "too_close_to_tell": 118}, "mean_difference": 0.00187, "mean_absolute_difference_as_percent_of_the_mean_size": null, "mean_absolute_difference_in_changes_between_members_as_percent_of_their_mean_size": null}, "RPBE against r²SCAN": {"on_each_member's_sign": {"agree": 0, "disagree": 0, "too_close_to_tell": 16}, "on_each_pair's_order": {"agree": 2, "disagree": 0, "too_close_to_tell": 118}, "mean_difference": -0.000625, "mean_absolute_difference_as_percent_of_the_mean_size": null, "mean_absolute_difference_in_changes_between_members_as_percent_of_their_mean_size": null}}}, {"quantity": "activation energy in the easiest direction less the perfect crystal's, in eV", "methods_and_checks": ["r²SCAN forms and saddles in the DFT code, from a learned potential's search, with the other methods as single points on those structures, scaled to their own lattices. They're at 0 K, with one defect in a small periodic cell. Each activation energy counts from the lowest state in its own cell, so a boundary that binds the mover can have a higher one than the crystal and still carry more. H, B, C, N and O were made to travel only as interstitials. This sort missed its lab check, of activation energies in metals. Differences between guests in one metal were off by 0.41 eV, or 148% of their measured size. Differences between metals' self-diffusion were off by 0.50 eV, or 54% of their measured size. Most guests' measurements are of the triple product, which includes segregation, and were compared with the route's top over the guest in the perfect crystal. The median of three of our higher-energy boundaries stood for a polycrystal. Each was taken in its easiest direction, though a real polycrystal needs the harder ones too."], "members": [{"member": "Σ3 (111)[1-10] symmetric tilt boundary", "r²SCAN": -0.04, "PBEsol": -0.03, "RPBE": -0.04}, {"member": "Σ11 (113)[1-10] symmetric tilt boundary", "r²SCAN": -0.76, "PBEsol": -0.77, "RPBE": -0.66}, {"member": "Σ3 (112)[1-10] symmetric tilt boundary", "r²SCAN": -0.88, "PBEsol": -0.9, "RPBE": -0.76}, {"member": "Σ9 (114)[1-10] symmetric tilt boundary", "r²SCAN": -0.78, "PBEsol": -0.79, "RPBE": -0.69}, {"member": "Σ9 (111)/(-1-15)[1-10] asymmetric tilt boundary", "note": "For Ni in place of Cu, with one Cu vacancy, at the boundary: the host can rebuild around it into a structure that is 1.47 eV lower in r²SCAN, at the relaxations' settings. That was set aside, so its forms here are only metastable, and a route through rebuilt ones might have a lower top. For Ni as an interstitial, or on a site beside an interstitial Cu atom, at the boundary: the host can rebuild around it into a structure that is 1.50 eV lower in r²SCAN, at the relaxations' settings. That was set aside, so its forms here are only metastable, and a route through rebuilt ones might have a lower top. ", "r²SCAN": -0.9, "PBEsol": -0.89, "RPBE": -0.78}, {"member": "Σ27 (115)[1-10] symmetric tilt boundary", "note": "For Ni as an interstitial, or on a site beside an interstitial Cu atom, at the boundary: in this narrow cell it can travel through its periodic image, by a closed row of displaced atoms or by leaving a part of itself behind, which is no lone defect's route. Such forms, and the hops whose proposed paths do so, were set aside. ", "r²SCAN": -0.83, "PBEsol": -0.82, "RPBE": -0.7}, {"member": "Σ11 (332)[1-10] symmetric tilt boundary", "r²SCAN": -1.0, "PBEsol": -1.06, "RPBE": -0.85}, {"member": "Σ5 (001) twist boundary", "r²SCAN": -1.28, "PBEsol": -1.34, "RPBE": -1.12}, {"member": "Σ13 (320)[001] symmetric tilt boundary", "note": "For Ni as an interstitial, or on a site beside an interstitial Cu atom, at the boundary: in this narrow cell it can travel through its periodic image, by a closed row of displaced atoms or by leaving a part of itself behind, which is no lone defect's route. Such forms, and the hops whose proposed paths do so, were set aside. ", "r²SCAN": -1.42, "PBEsol": -1.52, "RPBE": -1.26}, {"member": "Σ9 (221)[1-10] symmetric tilt boundary", "r²SCAN": -1.12, "PBEsol": -1.22, "RPBE": -0.98}, {"member": "Σ19 (331)[1-10] symmetric tilt boundary", "note": "For Ni as an interstitial, or on a site beside an interstitial Cu atom, at the boundary: in this narrow cell it can travel through its periodic image, by a closed row of displaced atoms or by leaving a part of itself behind, which is no lone defect's route. Such forms, and the hops whose proposed paths do so, were set aside. ", "r²SCAN": -0.94, "PBEsol": -1.01, "RPBE": -0.81}, {"member": "Σ13 (431)[-111] symmetric tilt boundary", "r²SCAN": -0.95, "PBEsol": -0.94, "RPBE": -0.82}, {"member": "Σ7 (321)[-111] symmetric tilt boundary", "r²SCAN": -1.08, "PBEsol": -1.12, "RPBE": -0.93}, {"member": "Σ5 (310)[001] symmetric tilt boundary", "r²SCAN": -1.51, "PBEsol": -1.62, "RPBE": -1.3}, {"member": "Σ17 (410)[001] symmetric tilt boundary", "r²SCAN": -1.73, "PBEsol": -1.82, "RPBE": -1.49}, {"member": "Σ5 (210)[001] symmetric tilt boundary", "note": "For Ni in place of Cu, with one Cu vacancy, at the boundary: its highest hop along [001] moves 6 atoms at once, by 7.0 Å in all, in a cell only 8.8 Å wide, so its barrier may depend on that width.", "r²SCAN": -1.33, "PBEsol": -1.46, "RPBE": -1.2}], "agreement": {"margin": 0.05, "all methods": {"on_each_member's_sign": {"agree": 15, "disagree": 0, "too_close_to_tell": 1}, "on_each_pair's_order": {"agree": 105, "disagree": 0, "too_close_to_tell": 15}}, "PBEsol against r²SCAN": {"on_each_member's_sign": {"agree": 15, "disagree": 0, "too_close_to_tell": 1}, "on_each_pair's_order": {"agree": 107, "disagree": 0, "too_close_to_tell": 13}, "mean_difference": -0.0475, "mean_absolute_difference_as_percent_of_the_mean_size": 5.1, "mean_absolute_difference_in_changes_between_members_as_percent_of_their_mean_size": 13.4}, "RPBE against r²SCAN": {"on_each_member's_sign": {"agree": 15, "disagree": 0, "too_close_to_tell": 1}, "on_each_pair's_order": {"agree": 106, "disagree": 0, "too_close_to_tell": 14}, "mean_difference": 0.135, "mean_absolute_difference_as_percent_of_the_mean_size": 13.1, "mean_absolute_difference_in_changes_between_members_as_percent_of_their_mean_size": 12.8}}}, {"quantity": "activation energy of that mover's dilute flux in the easiest direction less the perfect crystal's, in eV (with the segregation energy counted)", "methods_and_checks": ["r²SCAN forms and saddles in the DFT code, from a learned potential's search, with the other methods as single points on those structures, scaled to their own lattices. They're at 0 K, with one defect in a small periodic cell. Each activation energy counts from the lowest state in its own cell, so a boundary that binds the mover can have a higher one than the crystal and still carry more. H, B, C, N and O were made to travel only as interstitials. This sort missed its lab check, of activation energies in metals. Differences between guests in one metal were off by 0.41 eV, or 148% of their measured size. Differences between metals' self-diffusion were off by 0.50 eV, or 54% of their measured size. Most guests' measurements are of the triple product, which includes segregation, and were compared with the route's top over the guest in the perfect crystal. The median of three of our higher-energy boundaries stood for a polycrystal. Each was taken in its easiest direction, though a real polycrystal needs the harder ones too."], "members": [{"member": "Σ3 (111)[1-10] symmetric tilt boundary", "r²SCAN": -0.04, "PBEsol": -0.03, "RPBE": -0.04}, {"member": "Σ11 (113)[1-10] symmetric tilt boundary", "r²SCAN": -0.74, "PBEsol": -0.75, "RPBE": -0.64}, {"member": "Σ3 (112)[1-10] symmetric tilt boundary", "r²SCAN": -0.9, "PBEsol": -0.91, "RPBE": -0.78}, {"member": "Σ9 (114)[1-10] symmetric tilt boundary", "r²SCAN": -0.8, "PBEsol": -0.81, "RPBE": -0.71}, {"member": "Σ9 (111)/(-1-15)[1-10] asymmetric tilt boundary", "note": "For Ni in place of Cu, with one Cu vacancy, at the boundary: the host can rebuild around it into a structure that is 1.47 eV lower in r²SCAN, at the relaxations' settings. That was set aside, so its forms here are only metastable, and a route through rebuilt ones might have a lower top. For Ni as an interstitial, or on a site beside an interstitial Cu atom, at the boundary: the host can rebuild around it into a structure that is 1.50 eV lower in r²SCAN, at the relaxations' settings. That was set aside, so its forms here are only metastable, and a route through rebuilt ones might have a lower top. ", "r²SCAN": -0.91, "PBEsol": -0.9, "RPBE": -0.79}, {"member": "Σ27 (115)[1-10] symmetric tilt boundary", "note": "For Ni as an interstitial, or on a site beside an interstitial Cu atom, at the boundary: in this narrow cell it can travel through its periodic image, by a closed row of displaced atoms or by leaving a part of itself behind, which is no lone defect's route. Such forms, and the hops whose proposed paths do so, were set aside. ", "r²SCAN": -0.85, "PBEsol": -0.84, "RPBE": -0.73}, {"member": "Σ11 (332)[1-10] symmetric tilt boundary", "r²SCAN": -1.0, "PBEsol": -1.06, "RPBE": -0.86}, {"member": "Σ5 (001) twist boundary", "r²SCAN": -1.27, "PBEsol": -1.32, "RPBE": -1.11}, {"member": "Σ13 (320)[001] symmetric tilt boundary", "note": "For Ni as an interstitial, or on a site beside an interstitial Cu atom, at the boundary: in this narrow cell it can travel through its periodic image, by a closed row of displaced atoms or by leaving a part of itself behind, which is no lone defect's route. Such forms, and the hops whose proposed paths do so, were set aside. ", "r²SCAN": -1.42, "PBEsol": -1.52, "RPBE": -1.27}, {"member": "Σ9 (221)[1-10] symmetric tilt boundary", "r²SCAN": -1.13, "PBEsol": -1.21, "RPBE": -0.99}, {"member": "Σ19 (331)[1-10] symmetric tilt boundary", "note": "For Ni as an interstitial, or on a site beside an interstitial Cu atom, at the boundary: in this narrow cell it can travel through its periodic image, by a closed row of displaced atoms or by leaving a part of itself behind, which is no lone defect's route. Such forms, and the hops whose proposed paths do so, were set aside. ", "r²SCAN": -0.98, "PBEsol": -1.04, "RPBE": -0.85}, {"member": "Σ13 (431)[-111] symmetric tilt boundary", "r²SCAN": -0.93, "PBEsol": -0.92, "RPBE": -0.8}, {"member": "Σ7 (321)[-111] symmetric tilt boundary", "r²SCAN": -1.08, "PBEsol": -1.12, "RPBE": -0.93}, {"member": "Σ5 (310)[001] symmetric tilt boundary", "r²SCAN": -1.51, "PBEsol": -1.62, "RPBE": -1.31}, {"member": "Σ17 (410)[001] symmetric tilt boundary", "r²SCAN": -1.73, "PBEsol": -1.82, "RPBE": -1.49}, {"member": "Σ5 (210)[001] symmetric tilt boundary", "note": "For Ni in place of Cu, with one Cu vacancy, at the boundary: its highest hop along [001] moves 6 atoms at once, by 7.0 Å in all, in a cell only 8.8 Å wide, so its barrier may depend on that width.", "r²SCAN": -1.33, "PBEsol": -1.45, "RPBE": -1.2}], "agreement": {"margin": 0.05, "all methods": {"on_each_member's_sign": {"agree": 15, "disagree": 0, "too_close_to_tell": 1}, "on_each_pair's_order": {"agree": 111, "disagree": 0, "too_close_to_tell": 9}}, "PBEsol against r²SCAN": {"on_each_member's_sign": {"agree": 15, "disagree": 0, "too_close_to_tell": 1}, "on_each_pair's_order": {"agree": 112, "disagree": 0, "too_close_to_tell": 8}, "mean_difference": -0.0438, "mean_absolute_difference_as_percent_of_the_mean_size": 4.7, "mean_absolute_difference_in_changes_between_members_as_percent_of_their_mean_size": 12.9}, "RPBE against r²SCAN": {"on_each_member's_sign": {"agree": 15, "disagree": 0, "too_close_to_tell": 1}, "on_each_pair's_order": {"agree": 111, "disagree": 0, "too_close_to_tell": 9}, "mean_difference": 0.133, "mean_absolute_difference_as_percent_of_the_mean_size": 12.8, "mean_absolute_difference_in_changes_between_members_as_percent_of_their_mean_size": 12.4}}}]}